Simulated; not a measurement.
{"subject": "Diffusion of N along the Σ5 (310)[001] symmetric tilt boundary of Rh (fcc)", "series": ["Solutes and the host's own atoms diffusing along the Σ5 (310)[001] symmetric tilt boundary of Rh (fcc), in which the moving element changes", "Diffusion of N along grain boundaries of Rh (fcc), in which the boundary changes", "Diffusion of N along the Σ5 (310)[001] symmetric tilt boundary of metals, in which the host changes"], "method": "Plane-wave PAW r²SCAN, at a cutoff of 510 eV, with no spin–orbit coupling, zero-point energy, tunnelling or entropy. The periodic cell has 152 sites and one defect, 9.7 Å from its images. Its size is fixed, as are the atoms at its second boundary, 11.8 Å away. The perfect crystal's cell has 108 sites, and meshes that are about as dense. A learned potential proposed the defect's forms and the hops between them, some of several atoms at once, within about 4.5 Å of the boundary. An optimiser of ours then relaxed on r²SCAN's forces the forms that might be lowest, and the forms and saddles of the lowest routes, aiming at 0.03 eV/Å, on 4 k-points and with a Gaussian smearing of 0.25 eV. Those runs had no spin. Hops in which atoms pass from site to site in a ring round the cell were left out. Each relaxed hop was traced from end to end, in steps that move no atom by more than about 1 Å, so a short one may have no points but its ends and its top. No frequencies were calculated. Each energy is a single point on 28 k-points, with a search for lower electronic states, extrapolated from a smearing of 0.15 eV. There the program solves a few k-points and interpolates to the rest, and the search's trials take a coarser mesh. The other methods are such single points on r²SCAN's deciding structures, on 28 k-points, scaled to their own volume of Rh: PBEsol (480 eV, lengths × 0.9943) and RPBE (480 eV, lengths × 1.0142). Lengths, charges and moments are r²SCAN's. A route is a chain of hops that carries N on without end, at least partly along the named direction, and its migration barrier is its highest point over that defect's lowest form. Each activation energy counts from the lowest state in its own cell, so where the boundary binds the mover it can have a higher one than the crystal and still carry more. An activation energy adds the cost of forming that defect from the lowest state of N in the same cell, with the host's atoms taken from or given to the perfect crystal. N was made to travel only as an interstitial.", "known_errors": "In random cases without a gap, a second search, twice as hard and on another potential, changed the easiest direction's value by 0.03 eV on average (2% of the mean value), and by over 0.1 eV in 4 of 32, and the other direction's by 0.02 eV on average (1% of the mean value), and by over 0.1 eV in 3 of 32. In tests, mostly of metals' grain boundaries, a new search in a cell of about twice the area changed the easiest direction's value by 0.15 eV on average (8% of the mean value), and by over 0.1 eV in 7 of 12, and the other direction's by 0.13 eV on average (6% of the mean value), and by over 0.1 eV in 3 of 11. One ordered boundary or interface at 0 K isn't a real one, which is more disordered and has many routes.", "lab_check": "This sort missed its lab check, of activation energies in metals. Differences between guests in one metal were off by 0.41 eV, or 148% of their measured size. Differences between metals' self-diffusion were off by 0.50 eV, or 54% of their measured size. Most guests' measurements are of the triple product, which includes segregation, and were compared with the route's top over the guest in the perfect crystal. The median of three of our higher-energy boundaries stood for a polycrystal. Each was taken in its easiest direction, though a real polycrystal needs the harder ones too.", "clean_boundary": {"method": "r²SCAN", "crystal": "fcc", "sigma": 5, "disorientation_deg": 36.87, "energy_J_m2": 1.458, "excess_volume_A": 0.35, "work_of_separation_J_m2": 4.14, "roomiest_hole_radius_A": 2.08, "roomiest_hole_radius_in_the_bulk_A": 1.9, "repeat_in_coincidence_cells": 1, "found_by": "A search of 3,467 trials on interatomic potentials, ranked by the learned PET-MAD, varied the grains' slide, the boundary's number of atoms and its repeat, at the crystal's composition. r²SCAN relaxed the lowest candidates, and this is the lowest of those that ended soundly, or the simplest that ties with it."}, "in_the_perfect_crystal": [{"defect": "N on a site", "searched": {"PET-MAD": {"starts": 5, "forms": 2}, "r²SCAN": {"forms": 2}}, "forms": [{"form": "A", "N": {"neighbours_A": {"Rh": [1.96, 1.97, 1.97, 1.97, 1.97]}, "next_atom_beyond_those_A": 3.33, "Voronoi_volume_A3": 10.8, "from_the_nearest_Rh_site_A": 1.89, "Bader_charge_e": -0.85}, "over_the_lowest_form_eV": {"r²SCAN": 0.0}}], "lowest_form_over_the_lowest_state_of_N_here_eV": {"r²SCAN": 0.94, "PBEsol": 1.16, "RPBE": 0.86}}, {"defect": "N as an interstitial", "searched": {"PET-MAD": {"starts": 23, "forms": 2, "paths": 8}, "r²SCAN": {"forms": 2, "paths": 1}}, "forms": [{"form": "A", "N": {"neighbours_A": {"Rh": [2.0, 2.0, 2.0, 2.0, 2.0, 2.0]}, "next_atom_beyond_those_A": 3.35, "Voronoi_volume_A3": 8.0, "Bader_charge_e": -0.91}, "over_the_lowest_form_eV": {"r²SCAN": 0.0}}, {"form": "B", "N": {"neighbours_A": {"Rh": [1.86, 1.86, 1.86, 1.86]}, "next_atom_beyond_those_A": 3.18, "Voronoi_volume_A3": 9.7, "Bader_charge_e": -0.79}, "over_the_lowest_form_eV": {"r²SCAN": 0.11}}], "lowest_form_over_the_lowest_state_of_N_here_eV": {"r²SCAN": 0.0, "PBEsol": 0.0, "RPBE": 0.0}, "main_hops": [{"hop": 1, "between_forms": ["A", "B"], "atoms_that_move_A": [["N", 1.64]], "N_at_the_top": {"neighbours_A": {"Rh": [1.82, 1.82, 1.82]}, "next_atom_beyond_those_A": 2.45, "Voronoi_volume_A3": 9.1, "Bader_charge_e": -0.81}, "top_over_its_two_ends_eV": {"r²SCAN": [1.24, 1.13]}, "top_over_the_lowest_form_eV": {"r²SCAN": 1.24}}], "lowest_route_in_any_direction": {"hops_in_a_repeat": 2, "repeat_A": 2.69, "highest_hop": 1, "migration_barrier_eV": {"r²SCAN": 1.24, "PBEsol": 1.4, "RPBE": 1.13}}}], "at_the_boundary": [{"defect": "N on a site", "searched": {"PET-MAD": {"starts": 23, "forms": 10}, "r²SCAN": {"forms": 3}}, "forms": [{"form": "A", "N": {"height_A": 1.56, "neighbours_A": {"Rh": [1.92, 1.96, 1.99, 2.01]}, "next_atom_beyond_those_A": 2.99, "Voronoi_volume_A3": 12.1, "from_the_nearest_Rh_site_A": 1.35, "Bader_charge_e": -0.78}, "over_the_lowest_form_eV": {"r²SCAN": 0.0}}], "lowest_form_over_the_lowest_state_of_N_here_eV": {"r²SCAN": 0.93, "PBEsol": 1.06, "RPBE": 0.87}}, {"defect": "N as an interstitial", "searched": {"PET-MAD": {"starts": 69, "forms": 19, "paths": 234}, "r²SCAN": {"forms": 7, "paths": 11, "further_tops_looked_at": 19}}, "forms": [{"form": "A", "N": {"height_A": 0.52, "neighbours_A": {"Rh": [1.96, 1.97, 1.99, 1.99, 2.0]}, "next_atom_beyond_those_A": 3.11, "Voronoi_volume_A3": 9.8, "Bader_charge_e": -0.85}, "over_the_lowest_form_eV": {"r²SCAN": 0.0}}, {"form": "B", "N": {"height_A": 0.31, "neighbours_A": {"Rh": [1.9, 1.92, 1.94, 1.94]}, "next_atom_beyond_those_A": 2.82, "Voronoi_volume_A3": 10.0, "Bader_charge_e": -0.8}, "over_the_lowest_form_eV": {"r²SCAN": 0.24}}, {"form": "C", "N": {"height_A": 0.9, "neighbours_A": {"Rh": [1.97, 2.05, 2.08, 2.08, 2.1]}, "next_atom_beyond_those_A": 2.7, "Voronoi_volume_A3": 9.5, "Bader_charge_e": -0.85}, "over_the_lowest_form_eV": {"r²SCAN": 0.42}}, {"form": "D", "N": {"height_A": 0.14, "neighbours_A": {"Rh": [1.89, 1.91, 1.92, 1.93]}, "next_atom_beyond_those_A": 2.8, "Voronoi_volume_A3": 10.4, "Bader_charge_e": -0.81}, "over_the_lowest_form_eV": {"r²SCAN": 0.45}}, {"form": "E", "N": {"height_A": 0.73, "neighbours_A": {"Rh": [1.9, 1.9, 1.93, 1.93]}, "next_atom_beyond_those_A": 2.66, "Voronoi_volume_A3": 10.1, "Bader_charge_e": -0.81}, "over_the_lowest_form_eV": {"r²SCAN": 0.46}}, {"form": "F", "N": {"height_A": 0.07, "neighbours_A": {"Rh": [1.92, 1.95, 1.99, 2.04, 2.04]}, "next_atom_beyond_those_A": 2.76, "Voronoi_volume_A3": 9.4, "Bader_charge_e": -0.87}, "over_the_lowest_form_eV": {"r²SCAN": 0.55}}], "lowest_form_over_the_lowest_state_of_N_here_eV": {"r²SCAN": 0.0, "PBEsol": 0.0, "RPBE": 0.0}, "main_hops": [{"hop": 1, "between_forms": ["B", "C"], "atoms_that_move_A": [["N", 0.94]], "N_at_the_top": {"height_A": 0.69, "neighbours_A": {"Rh": [1.97, 1.97, 1.98, 2.23, 2.25]}, "next_atom_beyond_those_A": 2.59, "Voronoi_volume_A3": 9.7, "Bader_charge_e": -0.85}, "top_over_its_two_ends_eV": {"r²SCAN": [0.31, 0.13]}, "top_over_the_lowest_form_eV": {"r²SCAN": 0.55}}, {"hop": 2, "between_forms": ["F", "D"], "atoms_that_move_A": [["N", 0.72]], "N_at_the_top": {"height_A": 0.07, "neighbours_A": {"Rh": [1.92, 1.95, 1.99, 2.04, 2.04]}, "next_atom_beyond_those_A": 2.76, "Voronoi_volume_A3": 9.4, "Bader_charge_e": -0.87}, "top": "Its higher end, as no barrier was found between the two.", "top_over_its_two_ends_eV": {"r²SCAN": [0.0, 0.1]}, "top_over_the_lowest_form_eV": {"r²SCAN": 0.55}}, {"hop": 3, "between_forms": ["A", "B"], "atoms_that_move_A": [["N", 1.15]], "N_at_the_top": {"height_A": 0.05, "neighbours_A": {"Rh": [1.92, 1.93, 1.93]}, "next_atom_beyond_those_A": 2.23, "Voronoi_volume_A3": 10.1, "Bader_charge_e": -0.84}, "top_over_its_two_ends_eV": {"r²SCAN": [0.63, 0.39]}, "top_over_the_lowest_form_eV": {"r²SCAN": 0.63}}, {"hop": 4, "between_forms": ["D", "E"], "atoms_that_move_A": [["N", 0.89]], "N_at_the_top": {"height_A": 0.45, "neighbours_A": {"Rh": [1.91, 1.91, 1.94, 2.13, 2.24]}, "next_atom_beyond_those_A": 2.95, "Voronoi_volume_A3": 10.2, "Bader_charge_e": -0.85}, "top_over_its_two_ends_eV": {"r²SCAN": [0.18, 0.17]}, "top_over_the_lowest_form_eV": {"r²SCAN": 0.63}}, {"hop": 5, "between_forms": ["D", "B"], "atoms_that_move_A": [["N", 1.01]], "N_at_the_top": {"height_A": 0.23, "neighbours_A": {"Rh": [1.89, 1.89, 1.92]}, "next_atom_beyond_those_A": 2.23, "Voronoi_volume_A3": 10.4, "Bader_charge_e": -0.83}, "top_over_its_two_ends_eV": {"r²SCAN": [0.22, 0.44]}, "top_over_the_lowest_form_eV": {"r²SCAN": 0.67}}, {"hop": 6, "between_forms": ["A", "E"], "atoms_that_move_A": [["N", 1.49]], "N_at_the_top": {"height_A": 0.58, "neighbours_A": {"Rh": [1.85, 1.88, 1.88]}, "next_atom_beyond_those_A": 2.37, "Voronoi_volume_A3": 10.6, "Bader_charge_e": -0.8}, "top_over_its_two_ends_eV": {"r²SCAN": [0.96, 0.5]}, "top_over_the_lowest_form_eV": {"r²SCAN": 0.96}}], "lowest_route_along_[001]": {"hops_in_a_repeat": 6, "repeat_A": {"[001]": 3.8, "[1-30]": 0.0}, "highest_hop": 5, "migration_barrier_eV": {"r²SCAN": 0.67, "PBEsol": 0.69, "RPBE": 0.63}}, "lowest_route_along_[1-30]": {"hops_in_a_repeat": 8, "repeat_A": {"[001]": 0.0, "[1-30]": 6.01}, "highest_hop": 6, "migration_barrier_eV": {"r²SCAN": 0.96, "PBEsol": 1.0, "RPBE": 0.87}}}], "result": {"in the perfect crystal": {"carried_in_r²SCAN_by": "N as an interstitial", "activation_energy_eV": {"r²SCAN": 1.24, "PBEsol": 1.4, "RPBE": 1.13}}, "along [001]": {"carried_in_r²SCAN_by": "N as an interstitial", "activation_energy_eV": {"r²SCAN": 0.67, "PBEsol": 0.69, "RPBE": 0.63}}, "along [1-30]": {"carried_in_r²SCAN_by": "N as an interstitial", "activation_energy_eV": {"r²SCAN": 0.96, "PBEsol": 1.0, "RPBE": 0.87}}, "segregation_energy_eV_negative_if_bound": {"r²SCAN": -1.34, "PBEsol": -1.31, "RPBE": -1.18}, "easiest_top_over_the_lowest_state_in_the_perfect_crystal_eV": {"r²SCAN": -0.67, "PBEsol": -0.63, "RPBE": -0.55}, "easiest_direction_less_the_perfect_crystal_eV": {"r²SCAN": -0.56, "PBEsol": -0.71, "RPBE": -0.51}, "agreement": "The methods agree on the sign. In r²SCAN, PBEsol and RPBE the activation energy is lower along the boundary. They span 0.20 eV, or 28% of the largest.", "with_the_segregation_energy_counted": {"about": "That difference plus the segregation energy is the change in the activation energy of the flux of N, while it's dilute and in equilibrium with the perfect crystal. A strongly bound one soon fills its sites, and then gains less.", "easiest_direction_less_the_perfect_crystal_eV": {"r²SCAN": -1.9, "PBEsol": -2.02, "RPBE": -1.69}, "agreement": "The methods agree on the sign. In r²SCAN, PBEsol and RPBE that flux has a lower activation energy along the boundary. They span 0.33 eV, or 16% of the largest."}, "log10_rates": {"about": "The common logarithm of (kT/h) exp(−E/kT), per second, with that activation energy as E. The prefactor is assumed, and entropies and correlation are left out, so it may be off by a few powers of ten.", "at_100_C": {"easiest direction": {"r²SCAN": 3.8, "PBEsol": 3.6, "RPBE": 4.4, "spread": 0.8}, "perfect crystal": {"r²SCAN": -3.9, "PBEsol": -6.0, "RPBE": -2.4, "spread": 3.6}}, "at_400_C": {"easiest direction": {"r²SCAN": 8.1, "PBEsol": 8.0, "RPBE": 8.4, "spread": 0.4}, "perfect crystal": {"r²SCAN": 3.9, "PBEsol": 2.7, "RPBE": 4.7, "spread": 2.0}}}}, "structures": {"of": "N as an interstitial, at the boundary, relaxed in r²SCAN", "cell_A": [[7.6012, 6.0093, 0.0], [-7.6012, 6.0093, 0.0], [0.0, 0.0, 23.541]], "boundary_at_z_A": 11.77, "symbols": "Rh Rh Rh Rh Rh Rh Rh Rh Rh Rh Rh Rh Rh Rh Rh Rh Rh Rh Rh Rh Rh Rh Rh Rh Rh Rh Rh Rh Rh Rh Rh Rh Rh Rh Rh Rh Rh Rh Rh Rh Rh Rh Rh Rh Rh Rh Rh Rh Rh Rh Rh Rh Rh Rh Rh Rh Rh Rh Rh Rh Rh Rh Rh Rh Rh Rh Rh Rh Rh Rh Rh Rh Rh Rh Rh Rh Rh Rh Rh Rh Rh Rh Rh Rh Rh Rh Rh Rh Rh Rh Rh Rh Rh Rh Rh Rh Rh Rh Rh Rh Rh Rh Rh Rh Rh Rh Rh Rh Rh Rh Rh Rh Rh Rh Rh Rh Rh Rh Rh Rh Rh Rh Rh Rh Rh Rh Rh Rh Rh Rh Rh Rh Rh Rh Rh Rh Rh Rh Rh Rh Rh Rh Rh Rh Rh Rh Rh Rh Rh Rh Rh Rh N", "lowest_form_A": [[-1.9, 8.8, 0.58], [-3.8, 6.89, 0.99], [-1.9, 11.11, 1.77], [-1.9, 8.11, 21.77], [-3.8, 9.9, 22.55], [-1.9, 11.8, 22.96], [1.9, 2.79, 0.58], [0.0, 0.88, 0.99], [1.9, 5.11, 1.77], [1.9, 2.1, 21.77], [0.0, 3.89, 22.55], [1.9, 5.79, 22.96], [1.9, 8.8, 0.58], [0.0, 6.89, 0.99], [1.9, 11.11, 1.77], [1.9, 8.11, 21.77], [0.0, 9.9, 22.55], [1.9, 11.8, 22.96], [5.7, 8.8, 0.58], [3.8, 6.89, 0.99], [5.7, 11.11, 1.77], [5.7, 8.11, 21.77], [3.8, 9.9, 22.55], [5.7, 11.8, 22.96], [-3.8, 9.31, 2.26], [-1.9, 7.51, 2.84], [-3.8, 11.7, 3.48], [-1.9, 9.9, 4.1], [-3.8, 8.1, 4.68], [-1.9, 6.31, 5.25], [-3.8, 10.5, 5.87], [-1.9, 8.7, 6.48], [-3.81, 6.9, 7.06], [-1.9, 11.11, 7.64], [-3.8, 9.31, 8.26], [-1.93, 7.51, 8.86], [-3.8, 11.71, 9.47], [-1.92, 9.9, 9.99], [-3.8, 8.11, 10.76], [-1.99, 6.19, 11.21], [-1.94, 9.25, 12.37], [-3.8, 11.14, 12.81], [-1.95, 6.94, 13.59], [-3.82, 8.73, 14.07], [-1.9, 10.52, 14.64], [-3.82, 6.33, 15.28], [-1.9, 8.14, 15.9], [-3.81, 9.93, 16.48], [-1.9, 11.71, 17.05], [-3.81, 7.52, 17.67], [-1.9, 9.33, 18.3], [-3.8, 11.12, 18.86], [-1.9, 6.9, 19.44], [-3.8, 8.71, 20.07], [-1.9, 10.52, 20.7], [-3.8, 6.31, 21.28], [0.0, 3.3, 2.26], [1.9, 1.5, 2.85], [-0.0, 5.69, 3.48], [1.9, 3.89, 4.1], [0.0, 2.09, 4.68], [1.9, 0.3, 5.25], [-0.0, 4.49, 5.88], [1.9, 2.68, 6.49], [-0.0, 0.89, 7.08], [1.9, 5.11, 7.65], [-0.0, 3.27, 8.28], [1.89, 1.47, 8.91], [-0.0, 5.66, 9.4], [1.92, 3.86, 9.98], [-0.0, 2.09, 10.79], [1.91, 0.19, 11.19], [1.9, 3.22, 12.35], [-0.0, 5.13, 12.84], [1.89, 0.91, 13.54], [-0.0, 2.69, 14.05], [1.89, 4.51, 14.64], [-0.0, 0.3, 15.27], [1.89, 2.12, 15.9], [-0.0, 3.92, 16.47], [1.9, 5.71, 17.05], [-0.0, 1.5, 17.67], [1.9, 3.32, 18.29], [-0.0, 5.11, 18.86], [1.9, 0.89, 19.44], [-0.0, 2.7, 20.06], [1.9, 4.51, 20.69], [0.0, 0.3, 21.28], [0.0, 9.31, 2.26], [1.9, 7.51, 2.84], [-0.0, 11.7, 3.47], [1.9, 9.9, 4.1], [0.0, 8.1, 4.66], [1.9, 6.31, 5.25], [-0.0, 10.51, 5.87], [1.9, 8.7, 6.48], [-0.0, 6.92, 7.06], [1.89, 11.11, 7.64], [-0.0, 9.31, 8.27], [1.92, 7.51, 8.86], [-0.0, 11.7, 9.51], [1.91, 9.9, 9.99], [-0.0, 8.24, 10.84], [1.98, 6.19, 11.21], [1.94, 9.25, 12.37], [-0.01, 11.14, 12.76], [1.95, 6.94, 13.59], [-0.0, 8.74, 14.04], [1.89, 10.52, 14.64], [-0.0, 6.35, 15.27], [1.9, 8.14, 15.9], [-0.0, 9.93, 16.48], [1.9, 11.71, 17.05], [-0.0, 7.52, 17.67], [1.9, 9.33, 18.3], [-0.0, 11.12, 18.87], [1.9, 6.9, 19.44], [-0.0, 8.71, 20.07], [1.9, 10.52, 20.7], [0.0, 6.3, 21.28], [3.8, 9.31, 2.26], [5.7, 7.51, 2.85], [3.8, 11.7, 3.48], [5.7, 9.9, 4.1], [3.8, 8.1, 4.68], [5.7, 6.3, 5.25], [3.8, 10.5, 5.87], [5.7, 8.69, 6.49], [3.8, 6.9, 7.06], [5.7, 11.11, 7.65], [3.79, 9.31, 8.26], [5.7, 7.48, 8.91], [3.79, 11.71, 9.47], [5.67, 9.87, 9.98], [3.8, 8.11, 10.76], [5.68, 6.2, 11.19], [5.69, 9.23, 12.35], [3.78, 11.14, 12.82], [5.71, 6.92, 13.54], [3.81, 8.73, 14.07], [5.71, 10.52, 14.64], [3.82, 6.33, 15.28], [5.71, 8.13, 15.9], [3.8, 9.93, 16.48], [5.7, 11.72, 17.05], [3.8, 7.52, 17.67], [5.7, 9.32, 18.29], [3.8, 11.12, 18.86], [5.7, 6.9, 19.44], [3.8, 8.71, 20.07], [5.7, 10.52, 20.69], [3.8, 6.31, 21.28], [-0.01, 6.32, 11.25]], "top_of_the_easiest_route_A": [[-1.9, 8.8, 0.58], [-3.8, 6.89, 0.99], [-1.9, 11.11, 1.77], [-1.9, 8.11, 21.77], [-3.8, 9.9, 22.55], [-1.9, 11.8, 22.96], [1.9, 2.79, 0.58], [0.0, 0.88, 0.99], [1.9, 5.11, 1.77], [1.9, 2.1, 21.77], [0.0, 3.89, 22.55], [1.9, 5.79, 22.96], [1.9, 8.8, 0.58], [0.0, 6.89, 0.99], [1.9, 11.11, 1.77], [1.9, 8.11, 21.77], [0.0, 9.9, 22.55], [1.9, 11.8, 22.96], [5.7, 8.8, 0.58], [3.8, 6.89, 0.99], [5.7, 11.11, 1.77], [5.7, 8.11, 21.77], [3.8, 9.9, 22.55], [5.7, 11.8, 22.96], [-3.8, 9.31, 2.26], [-1.9, 7.52, 2.84], [-3.8, 11.71, 3.47], [-1.9, 9.91, 4.1], [-3.8, 8.12, 4.68], [-1.9, 6.32, 5.25], [-3.8, 10.53, 5.87], [-1.88, 8.72, 6.47], [-3.8, 6.93, 7.06], [-1.89, 11.14, 7.65], [-3.77, 9.34, 8.26], [-1.89, 7.53, 8.88], [-3.78, 11.75, 9.48], [-1.89, 9.93, 10.0], [-3.73, 8.1, 10.67], [-1.92, 6.25, 11.18], [-1.92, 9.2, 12.36], [-3.79, 11.12, 12.78], [-1.95, 6.91, 13.57], [-3.78, 8.7, 14.14], [-1.9, 10.49, 14.64], [-3.81, 6.29, 15.29], [-1.89, 8.1, 15.92], [-3.8, 9.91, 16.49], [-1.9, 11.69, 17.05], [-3.81, 7.5, 17.67], [-1.9, 9.31, 18.3], [-3.81, 11.1, 18.87], [-1.91, 6.88, 19.44], [-3.8, 8.7, 20.07], [-1.9, 10.51, 20.7], [-3.8, 6.3, 21.28], [0.0, 3.3, 2.26], [1.9, 1.51, 2.85], [0.0, 5.7, 3.47], [1.9, 3.9, 4.1], [-0.0, 2.1, 4.68], [1.9, 0.32, 5.26], [-0.0, 4.52, 5.87], [1.9, 2.72, 6.5], [-0.0, 0.92, 7.08], [1.91, 5.14, 7.63], [-0.03, 3.33, 8.25], [1.9, 1.52, 8.89], [-0.04, 5.77, 9.42], [1.9, 3.93, 9.92], [-0.04, 2.18, 10.79], [1.92, 0.26, 11.2], [2.11, 3.01, 12.32], [-0.13, 5.14, 12.83], [1.89, 0.82, 13.6], [-0.01, 2.66, 14.06], [1.9, 4.48, 14.65], [-0.01, 0.28, 15.27], [1.89, 2.1, 15.9], [-0.0, 3.89, 16.46], [1.89, 5.69, 17.05], [-0.01, 1.48, 17.67], [1.9, 3.3, 18.29], [-0.0, 5.09, 18.87], [1.89, 0.88, 19.44], [-0.0, 2.68, 20.06], [1.9, 4.5, 20.7], [-0.0, 0.29, 21.28], [0.0, 9.32, 2.26], [1.9, 7.52, 2.84], [0.0, 11.71, 3.48], [1.9, 9.91, 4.1], [0.0, 8.12, 4.67], [1.91, 6.32, 5.24], [0.0, 10.53, 5.88], [1.9, 8.72, 6.49], [0.01, 6.93, 7.05], [1.89, 11.15, 7.66], [0.01, 9.34, 8.28], [1.9, 7.53, 8.9], [0.01, 11.74, 9.5], [1.9, 9.94, 10.02], [-0.02, 8.16, 10.76], [1.87, 6.24, 11.19], [1.89, 9.19, 12.36], [-0.0, 11.1, 12.75], [1.92, 6.89, 13.57], [-0.01, 8.69, 14.05], [1.89, 10.46, 14.64], [-0.01, 6.3, 15.27], [1.89, 8.1, 15.9], [-0.0, 9.9, 16.48], [1.89, 11.69, 17.05], [-0.0, 7.5, 17.69], [1.9, 9.3, 18.3], [-0.0, 11.1, 18.87], [1.9, 6.88, 19.44], [-0.0, 8.7, 20.07], [1.9, 10.51, 20.7], [-0.0, 6.3, 21.28], [3.8, 9.31, 2.26], [5.7, 7.52, 2.85], [3.8, 11.71, 3.48], [5.7, 9.91, 4.1], [3.8, 8.11, 4.68], [5.7, 6.32, 5.26], [3.79, 10.53, 5.88], [5.69, 8.72, 6.5], [3.8, 6.93, 7.07], [5.69, 11.14, 7.64], [3.78, 9.34, 8.28], [5.7, 7.53, 8.92], [3.79, 11.73, 9.48], [5.66, 9.94, 9.99], [3.79, 8.13, 10.76], [5.71, 6.24, 11.19], [5.66, 9.21, 12.37], [3.78, 11.1, 12.77], [5.69, 6.88, 13.55], [3.79, 8.69, 14.06], [5.67, 10.49, 14.65], [3.8, 6.29, 15.27], [5.7, 8.1, 15.89], [3.79, 9.89, 16.48], [5.7, 11.69, 17.06], [3.8, 7.5, 17.66], [5.7, 9.31, 18.29], [3.8, 11.1, 18.86], [5.7, 6.89, 19.44], [3.8, 8.7, 20.07], [5.7, 10.51, 20.69], [3.8, 6.3, 21.28], [0.92, 4.26, 11.54]]}, "run_times": ["search for forms and paths on the learned potential PET-MAD, 24 runs (108 to 153 atoms): 1 to 2,241 s each on 8 vCPUs (AMD EPYC, AMD EPYC 9755, Intel Xeon).", "search for forms and paths on the learned potential PET-MAD, 5 runs (108 to 153 atoms): 20 to 1,925 s each on 16 vCPUs (AMD EPYC, AMD EPYC 9755, Intel Xeon 6975P-C).", "r²SCAN relaxations of forms, paths and saddles in the DFT code, 32 runs (152 to 153 atoms): 121 to 2,469 s each on 16 vCPUs (AMD EPYC, Intel Xeon).", "force constants on the learned potential PET-MAD, from which DFT's optimiser starts, 2 runs (108 to 152 atoms): 39 to 95 s each on 8 vCPUs (AMD EPYC 9755).", "r²SCAN relaxations of forms, paths and saddles in the DFT code, 9 runs (108 to 153 atoms): 14 to 32 s each on one H100.", "r²SCAN single point, with a search for lower electronic states, in the DFT code, 17 runs (108 to 153 atoms): 38 to 55 s each on one H100.", "PBEsol stresses of the perfect crystal, for its lattice, in the DFT code (1 atoms): 6 s on 16 vCPUs (AMD EPYC).", "PBEsol single point, with a search for lower electronic states, in the DFT code, 5 runs (108 to 153 atoms): 25 to 31 s each on one H100.", "RPBE stresses of the perfect crystal, for its lattice, in the DFT code (1 atoms): 5 s on 16 vCPUs (AMD EPYC).", "RPBE single point, with a search for lower electronic states, in the DFT code, 5 runs (108 to 153 atoms): 31 to 35 s each on one H100.", "r²SCAN relaxations of forms, paths and saddles in the DFT code (153 atoms): 2,618 s on 32 vCPUs (AMD EPYC).", "r²SCAN single point, with a search for lower electronic states, in the DFT code (152 atoms): 1,346 s on 16 vCPUs (Intel Xeon).", "PBEsol single point, with a search for lower electronic states, in the DFT code, 3 runs (109 to 152 atoms): 154 to 706 s each on 16 vCPUs (AMD EPYC).", "RPBE single point, with a search for lower electronic states, in the DFT code, 3 runs (109 to 152 atoms): 165 to 628 s each on 16 vCPUs (AMD EPYC, Intel Xeon).", "r²SCAN relaxations of forms, paths and saddles in the DFT code, 4 runs (108 to 109 atoms): 277 to 418 s each on 8 vCPUs (AMD EPYC, Intel Xeon).", "PBEsol single point, with a search for lower electronic states, in the DFT code (108 atoms): 21 s on one H200.", "RPBE single point, with a search for lower electronic states, in the DFT code (108 atoms): 22 s on one H200."]}